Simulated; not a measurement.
{"property": "segregation of a dopant, solute or vacancy to a planar fault", "host": "Al3Sc", "host_structure": "L1₂", "fault": "coherent twin boundary on (1 1 1)", "guest": "Sc on a site of Al", "series": ["Guests on sites of Al at the coherent twin boundary on (1 1 1) in L1₂ Al3Sc"], "definition": "A segregation energy is that of the cell with the guest at a site, less that with it at the reference, 7.1 Å from the fault's middle. A negative one means that the fault binds the guest. The crystal is mirrored across the boundary.", "method": "r²SCAN in VASP 6.6.1, with plane waves and PAW, in a fixed periodic cell of 168 sites, in which the faults lie 16 Å apart and the guest 10.0 Å from its images. The learned potential PET-MAD, which knows no charge, relaxed 12 starts, with the guest or its neighbours pushed off each site. r²SCAN relaxed every atom, from each ideal site, with no shake to break a start's symmetry. It took the PAW files Al and Sc_sv, and our own optimiser moved the atoms. Any Bader charges are critic2's, on VASP's grid, and any moments are within the PAW spheres. The plane waves had a cutoff of 350 eV, with Gaussian smearing of 0.2 eV, and energies are taken to zero width. It was relaxed on 3×3×1 k-points, and its energy is on 7×7×2. Each final structure was run with and without spin, on the coarser mesh, and the lower state kept. PBEsol and RPBE repeated the main sites as single points on r²SCAN's structures, at 350 and 350 eV. The structures were scaled by 0.997 for PBEsol and 1.012 for RPBE, which brings the pure host to that functional's own volume. There is no spin–orbit coupling, and no vibration or temperature. Neighbours are listed out to 3.52 Å, or to 1.22 times the nearest one's distance if that is more. The clean fault's and the perfect crystal's values are from smaller cells, with their own meshes and cutoffs.", "known_errors": "These segregation energies haven't been checked against measurements. Wider or longer cells, or denser k-meshes, moved the energies of ten substitutional solutes in nonmagnetic elemental metals by 0.005 eV (5%) on average, and at most by 0.02. Larger cells weren't tried in compounds. A search with three times the starts and no symmetry changed one of 13 cases drawn at random, none of them an interstitial, by over 0.01 eV. That was Ni in TiN, by 0.06, which can leave its site in several directions. A metal's expansion is an estimate, corrected by the finer mesh's stress and a guessed stiffness, and can differ by 0.05 Å from its relaxed structure's. Any checks and tests that are quoted were made in another program, our DFT code, on like cells. On six nonmagnetic solutes in metals, the two programs' segregation energies differed on average by 0.005 eV (6%) in r²SCAN, and 0.006 (9%) in PBEsol and RPBE.", "segregation_energy_on_the_site_nearest_the_fault's_middle_eV": {"r2SCAN": 0.048, "PBEsol": 0.02, "RPBE": 0.047}, "agreement": "The methods agree on the sign. They span 0.028, or 73% of their mean size.", "lowest_site_near_the_fault": {"height_ang": -2.34, "segregation_energy_eV": {"r2SCAN": -0.069, "PBEsol": -0.075, "RPBE": -0.059}}, "sites": [{"height_ang": 0.0, "segregation_energy_eV": {"r2SCAN": 0.048, "PBEsol": 0.02, "RPBE": 0.047}, "r2SCAN": {"without_the_guest": {"neighbours_ang": "2 Al at 2.743, 4 Al at 2.854, 2 Sc at 2.891, 2 Sc at 2.913, 2 Al at 3.035"}, "neighbours_ang": "2 Al at 2.873, 2 Al at 2.886, 4 Al at 2.923, 2 Sc at 2.925, 2 Sc at 2.977", "move_off_the_site_ang": 0.21, "bader_charge_e": 1.2, "segregation_on_the_coarser_mesh_eV": 0.036}}, {"height_ang": -2.34, "segregation_energy_eV": {"r2SCAN": -0.069, "PBEsol": -0.075, "RPBE": -0.059}, "r2SCAN": {"without_the_guest": {"neighbours_ang": "2 Al at 2.854, 2 Sc at 2.877, 2 Al at 2.884, 4 Al at 2.889, 2 Sc at 2.889"}, "neighbours_ang": "2 Al at 2.864, 2 Al at 2.895, 2 Al at 2.914, 2 Al at 2.922, 1 Sc at 2.952, 2 Sc at 2.964, 1 Sc at 2.976", "move_off_the_site_ang": 0.03, "bader_charge_e": 1.2, "segregation_on_the_coarser_mesh_eV": -0.091}}, {"height_ang": -4.7, "segregation_energy_eV": {"r2SCAN": 0.01}, "r2SCAN": {"without_the_guest": {"neighbours_ang": "2 Al at 2.884, 6 Al at 2.890, 3 Sc at 2.890, 1 Sc at 2.898"}, "neighbours_ang": "6 Al at 2.904, 2 Al at 2.911, 2 Sc at 2.966, 1 Sc at 2.978, 1 Sc at 2.994", "move_off_the_site_ang": 0.0, "bader_charge_e": 1.2, "segregation_on_the_coarser_mesh_eV": -0.012}}, {"height_ang": -7.06, "role": "the reference", "stands_at_eV": 0.0, "r2SCAN": {"without_the_guest": {"neighbours_ang": "3 Sc at 2.888, 8 Al at 2.889, 1 Sc at 2.896"}, "neighbours_ang": "4 Al at 2.906, 4 Al at 2.913, 2 Sc at 2.966, 1 Sc at 2.977, 1 Sc at 2.984", "move_off_the_site_ang": 0.01, "bader_charge_e": 1.2, "moment_muB": 0.13}}], "clean_fault_r2SCAN": {"energy_mJ_per_m2": 70.6, "expansion_along_the_normal_ang": -0.05, "volume_for_each_site_ang3": 17.01}, "perfect_crystal_r2SCAN": {"space_group": "Pm-3m (221)", "unstrained_cell_to_which_the_indices_refer": {"a_ang": 4.086, "b_ang": 4.086, "c_ang": 4.086, "alpha": 90.0, "beta": 90.0, "gamma": 90.0}, "bulk_modulus_at_fixed_shape_and_sites_GPa": 94}, "structures_r2SCAN": {"about": "The atoms are those nearest the guest, in Å from it, with z along the fault's normal.", "cell_ang": [[8.668, -5.004, 0.0], [0.0, 10.009, 0.0], [0.0, 0.0, 32.944]], "at_a_height_of_0.0_ang": ["Sc 0.000 0.000 0.000", "Al -1.497 2.452 0.000", "Al -2.873 0.071 0.000", "Al 1.376 -2.537 0.000", "Al 2.885 0.077 0.000", "Al -1.539 -0.786 -2.357", "Al -1.539 -0.786 2.357", "Al -0.089 1.726 -2.357", "Al -0.089 1.726 2.357", "Sc 1.390 -0.802 -2.445", "Sc 1.390 -0.802 2.445", "Sc -1.596 -2.513 0.000", "Sc 1.378 2.639 0.000", "Al -0.098 -3.262 -2.351", "Al -0.098 -3.262 2.351", "Al 2.776 1.716 -2.351", "Al 2.776 1.716 2.351", "Al -2.964 1.711 -2.353", "Al -2.964 1.711 2.353", "Al -0.013 -4.899 0.000", "Al 4.236 2.461 0.000", "Al 2.814 -3.288 -2.360", "Al 4.255 -0.793 -2.360", "Al 4.255 -0.793 2.360", "Al 2.814 -3.288 2.360", "Sc 4.285 -2.474 0.000", "Al -0.112 -1.612 -4.733", "Al -0.112 -1.612 4.733", "Al 1.340 0.904 -4.733", "Al 1.340 0.904 4.733"], "at_the_reference": ["Sc 0.000 0.000 0.000", "Al 2.905 -0.010 0.009", "Al 1.444 2.521 0.009", "Al -1.444 -2.523 -0.010", "Al -2.907 0.011 -0.010", "Al 1.443 -0.850 -2.382", "Al -0.014 1.675 -2.382", "Al 0.012 -1.677 2.382", "Al -1.446 0.849 2.382", "Sc 1.482 -2.569 -0.004", "Sc -1.483 2.568 -0.004", "Sc -1.487 -0.858 -2.433", "Sc 1.487 0.858 2.441", "Al 2.872 1.658 -2.359", "Al -2.875 -1.660 2.360", "Al 2.875 -1.666 2.367", "Al -0.005 3.323 2.367", "Al 0.000 -3.325 -2.369", "Al -2.880 1.663 -2.369", "Sc -4.333 -2.502 -0.004", "Al 4.333 -2.504 -0.001", "Al -0.002 5.005 -0.001", "Al 1.443 -4.175 2.379", "Al -2.895 3.337 2.379", "Al 2.895 -3.340 -2.381", "Al -1.445 4.177 -2.381", "Al 1.437 -0.842 4.738", "Al -0.011 1.666 4.738", "Al 0.006 -1.668 -4.747", "Al -1.442 0.839 -4.747"]}, "run_times": ["r²SCAN relaxation of the perfect crystal, in VASP (4 atoms): 449 s on 16 vCPUs (AMD EPYC).", "a search of a boundary's structures on the learned potential PET-MAD (56 atoms): 53 s on 16 vCPUs (AMD EPYC).", "r²SCAN relaxation of a fault, with single points of it and of the perfect crystal, in VASP (56 atoms): 11,438 s on 32 vCPUs (AMD EPYC).", "a search of a guest's sites and forms on the learned potential PET-MAD (168 atoms): 42 s on 16 vCPUs (Intel Xeon).", "r²SCAN runs of the wide cell without a guest, in VASP, 2 runs (168 atoms): 2,432 to 6,261 s each on 32 vCPUs (AMD EPYC).", "r²SCAN relaxation and single point of a guest at one site, in VASP, 4 runs (168 atoms): 12,674 to 25,070 s each on 32 vCPUs (AMD EPYC, Intel Xeon).", "PBEsol search for the perfect crystal's volume, in VASP (4 atoms): 79 s on 16 vCPUs (AMD EPYC).", "PBEsol single points on r²SCAN's structures, in VASP, 3 runs (168 atoms): 5,271 to 6,134 s each on 32 vCPUs (AMD EPYC, Intel Xeon).", "RPBE search for the perfect crystal's volume, in VASP (4 atoms): 104 s on 16 vCPUs (AMD EPYC).", "RPBE single points on r²SCAN's structures, in VASP, 3 runs (168 atoms): 6,689 to 8,722 s each on 32 vCPUs (AMD EPYC, Intel Xeon)."]}